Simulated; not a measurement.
{"formula": "Rb2Au2SnS4", "space_group": "P-1", "property": "Bader charges", "method": {"name": "r²SCAN+rVV10, with Bader's analysis of the density", "program": "our DFT code", "known_error": "In our tests on over 100 crystals, our DFT code's and VASP's mean charges of an element differed by 0.01 e in the median, and by about 0.3 e at most, in perchlorates, where our DFT code's match a calculation with all the electrons."}, "notes": ["A Bader charge is not an oxidation state: in a salt it's usually smaller, and in an alloy it also counts how the atoms share the space.", "Our own script averages the atoms' charges, and gives any maximum of the density on a bond between two like atoms of a non-metal or metalloid to those atoms.", "The values leave out spin–orbit coupling.", "The remaining notes are on the crystal's structure and ground state.", "The gap in r²SCAN+rVV10 is typically 20 to 30% too narrow, by our tests."], "values": {"mean_charges_e": {"Rb": 0.83, "Au": 0.03, "Sn": 1.58, "S": -0.83}, "mean_basin_volumes_Å3": {"Rb": 27.5, "Au": 29.9, "Sn": 17.6, "S": 30.4}}, "structure": {"cell": {"a": 7.383, "b": 8.446, "c": 9.24, "alpha": 71.98, "beta": 81.65, "gamma": 68.07}, "sites": [["Rb", "2i", 0.0363, 0.2526, 0.0811], ["Rb", "2i", 0.216, 0.1821, 0.5792], ["Au", "2i", 0.2731, 0.6661, 0.5782], ["Au", "2i", 0.4659, 0.2942, 0.1697], ["Sn", "2i", 0.3752, 0.7229, 0.194], ["S", "2i", 0.2118, 0.5084, 0.2554], ["S", "2i", 0.2453, 0.9072, 0.3682], ["S", "2i", 0.2789, 0.4215, 0.7785], ["S", "2i", 0.303, 0.9143, 0.937]], "relaxed_in": "r²SCAN+rVV10", "starting_structure": "a guess, made by putting other elements into another crystal's structure, and relaxing or resizing it with learned potentials"}, "ground_state": {"method": "r²SCAN+rVV10", "program": "our DFT code", "energy_above_hull_meV_per_atom": 0, "magnetic_order": "none"}, "run_times": {"this_property": ["Our DFT code, r²SCAN+rVV10 single point with Bader charges (18 atoms, 80 k-points): 24 s on 16 vCPUs (Intel Xeon)."]}}